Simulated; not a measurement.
{"what": "One Ar atom of 25 eV hits bare MgO(100), along the normal, as an ion from a plasma would", "aimed_at": "point 1 of an evenly scattered sequence", "series": "Other records change one of the energy, the projectile, the angle, the aim and the surface.", "method": "Born–Oppenheimer dynamics on r²SCAN forces from plane-wave PAW DFT in VASP, at a cutoff of 400 eV, with the PAW files Mg_pv, O_GW_new and Ar_GW, the Γ point, Gaussian smearing of 0.08 eV and no dipole correction. Our script moved the atoms by velocity Verlet, with a varying time step. The slab was relaxed in r²SCAN, to forces of 0.03 eV/Å, and starts at rest, with no thermal or zero-point motion. The Ar arrives as a neutral atom with 25 eV far from the surface, and stands for an ion that has been neutralised on its way in. The atoms at the slab's back are on weak springs, with friction and a mass of at least 16 daltons, so that they take up the shock as a deep solid would. Atoms over 4.7 Å to the side of the first contact have a weaker friction, which takes up what would have spread sideways, unless the projectile has touched them or they're off their sites. Spin-polarised states are tried as atoms come loose. They're also tried every 70 steps while a bond is broken. If a trial's state is lower, and the atom or group that gains the moment is loose, that gets the difference back as motion, having been pulled back by too high a state. Otherwise the difference is lost. Whatever comes clear of the slab is taken out of the cell, and its energy is corrected for the rest of its way by calculating it and the slab apart. The run ends 60 fs after the last atom had 1 eV or was on its way out, or at a limit of time or steps. It goes on for up to 510 fs after the hardest collision while a halogen, or a projectile heavier than He, is driven in and most of the energy is potential, since it may then rebound. If a bond has changed, an atom other than H is over 2 Å from its place, or the slab has gained or lost an atom, it's then relaxed with its back held, which is a sudden quench.", "surface": "The slab was cut from the bulk crystal, with 3 planes, of which the lowest is held. Its back is bare and relaxed. For this impact it was thickened by 6.2 Å of its crystal. The cell is Mg₉₆O₉₆, over 141 Å², and 10.5 Å thick. Here only 32 atoms count as its back, and the rest are free.", "known_errors": "This is one trajectory, and no yield or mean. The first collision changes smoothly with the aim and the energy, but what leaves and what damage stays can change wholly with a shift of a few tenths of an Å, as a real surface's vibrations would bring. The surface is undamaged, where one under a plasma is soon disordered. The electrons stay in their ground state, so an ion's neutralisation energy and any heating of the electrons are left out. Along the part of its path that lies no more than 1 Å outside the slab, Lindhard and Scharff's formula puts the projectile's loss to them at 0.3 eV (1% of its energy), which is only a rough guide for so slow an atom, and ignores the slab's gap, which should lessen it. The usual cells' sizes and frictions were tested with the learned potential NEP89 and a ZBL repulsion, on 780 impacts of Ar at 25 to 75 eV on 13 surfaces, against cells of about 800 to 1,500 atoms, which for the amorphous ones were wider but no deeper. The projectile's fate was the same in 97%, and the energy that it kept differed by a mean 0.4% of the impact's. Where either cell lost an atom off its top, both lost as many in about 70%. The counts of broken bonds differed by 28% of their mean. This sort of impact hasn't been checked against measurements.", "doubts": ["Some of these results are doubtful; see the notes after them."], "depths": "Depths count down from the host's top, which is the highest atom of its own elements in the slab at rest, outside any loose molecule, and are negative above that. Bonds are judged by distance.", "first_atoms_near_the_line_of_flight_in_r²SCAN": [{"atom": "O", "depth_Å": 0.0, "off_the_line_by_Å": 1.09, "bonded_to": "5 Mg", "its_shortest_bond_Å": 2.08, "Bader_charge_e": -1.73}, {"atom": "Mg", "depth_Å": 0.04, "off_the_line_by_Å": 1.11, "bonded_to": "5 O", "its_shortest_bond_Å": 2.06, "Bader_charge_e": 1.73}, {"atom": "Mg", "depth_Å": 2.1, "off_the_line_by_Å": 1.08, "bonded_to": "6 O", "its_shortest_bond_Å": 2.09, "Bader_charge_e": 1.73}, {"atom": "O", "depth_Å": 2.11, "off_the_line_by_Å": 1.11, "bonded_to": "6 Mg", "its_shortest_bond_Å": 2.06, "Bader_charge_e": -1.73}], "outcome_in_r²SCAN": "The Ar is reflected, and keeps 6.93 eV (27.7% of its energy). Nothing else leaves within 249 fs. No bond is left broken or new.", "the_trajectory_in_r²SCAN": {"fs": 249, "steps": 106, "the_projectile's_greatest_depth_Å": -0.25, "its_closest_approaches_Å": {"Mg": 1.67, "O": 1.79}, "what_came_clear": [{"what": "Ar", "through": "the top", "clear_after_fs": 188, "kinetic_energy_far_away_eV": 6.93, "degrees_from_the_normal": 9, "turned_by_degrees": 171, "cost_of_the_rest_of_its_way_when_taken_out_eV": 0.02}], "greatest_kinetic_energy_of_one_of_the_slab's_atoms_eV": {"Mg": {"in_the_trajectory": 6.32, "from_a_head-on_collision_of_two_free_atoms": 23.52}, "O": {"in_the_trajectory": 4.27, "from_a_head-on_collision_of_two_free_atoms": 20.42}}, "where_the_energy_is_at_the_end_eV": {"the_motion_of_all_that_left": 6.93, "the_motion_of_all_that_stayed": 6.43, "potential_energy": 7.56, "taken_up_by_friction": 4.88, "lost_by_the_total's_error": -0.8}, "some_steps": {"columns": ["fs", "the projectile's depth, Å", "its kinetic energy, eV", "its nearest atom, Å", "the slab's kinetic energy, eV", "the potential energy, eV"], "rows": [[1.2, -3.87, 25.04, "O 4.02", 0.0, -0.04], [7.1, -3.22, 25.05, "O 3.40", 0.0, -0.04], [13.0, -2.57, 24.86, "O 2.79", 0.0, 0.17], [19.0, -1.92, 23.28, "O 2.23", 0.04, 1.72], [25.5, -1.28, 15.36, "Mg 1.77", 1.34, 8.38], [28.7, -1.04, 9.36, "Mg 1.67", 4.33, 11.45], [38.1, -0.63, 1.92, "Mg 2.05", 10.86, 12.32], [79.0, -0.26, 0.04, "Mg 2.41", 5.65, 19.39], [129.9, -1.44, 4.53, "Mg 2.24", 8.48, 11.1], [154.5, -2.74, 6.81, "Mg 2.84", 8.38, 7.97], [165.7, -3.38, 6.97, "O 3.33", 8.36, 7.47], [188.1, -4.66, 6.95, "O 4.41", 7.55, 7.78], [230.8, null, null, null, 7.21, 7.21]]}}, "the_hardest_collision": {"about": "The step with the greatest force on the projectile, before anything had left. Its potential energy counts from the slab at rest and the projectile far away, and is a single point in each method on r²SCAN's structures.", "fs": 28.7, "depth_Å": -1.04, "nearest_atom": "Mg", "distance_Å": 1.67, "r²SCAN_force_eV_per_Å": 27.4, "the_projectile's_kinetic_energy_eV": 9.36, "potential_energy_eV": {"r²SCAN": 11.45, "r²SCAN+rVV10": 11.28, "PBEsol": 10.84, "RPBE": 12.13}, "the_methods'_spread": "1.29 eV, which is 5% of the impact's energy"}, "starting_structure": {"about": "36 atoms at and beneath the first contact, relaxed in r²SCAN. All places are in Cartesian Å, with x and y from the aim, and z from the host's top. The line of flight crosses x = y = 0 at z = 2.00.", "cell": [[11.866, 0.0, 0.0], [0.0, 11.866, 0.0], [0.0, 0.0, 24.5]], "r²SCAN_gap_on_these_k-points_eV": 4.3, "atoms": ["O 0.96 0.52 0.00", "O -2.01 0.52 0.00", "O 0.96 -2.45 0.00", "O -2.01 -2.45 0.00", "O 0.96 3.48 0.00", "O 3.92 0.52 0.00", "O -2.01 3.48 0.00", "O 3.92 -2.45 0.00", "Mg -0.54 -0.98 -0.04", "Mg -0.54 1.99 -0.04", "Mg 2.43 -0.98 -0.04", "Mg 2.43 1.99 -0.04", "Mg -3.50 -0.98 -0.04", "Mg -0.54 -3.94 -0.04", "Mg -3.50 1.99 -0.04", "Mg 2.43 -3.94 -0.04", "Mg 0.95 0.51 -2.10", "Mg -2.02 0.51 -2.10", "Mg 0.95 -2.46 -2.10", "Mg -2.02 -2.46 -2.10", "Mg 0.95 3.48 -2.10", "Mg 3.92 0.51 -2.10", "Mg -2.02 3.48 -2.10", "O -0.53 -0.97 -2.11", "O -0.53 2.00 -2.11", "O 2.44 -0.97 -2.11", "O 2.44 2.00 -2.11", "O -3.50 -0.97 -2.11", "O -0.53 -3.94 -2.11", "O -3.50 2.00 -2.11", "O 0.96 0.52 -4.19", "Mg -0.53 -0.97 -4.20", "O -2.01 0.52 -4.19", "Mg -0.53 1.99 -4.20", "O 0.96 -2.45 -4.19", "Mg 2.43 -0.97 -4.20"]}, "notes_on_the_results": {"doubts": ["The total energy rose by up to 0.80 eV (3% of the impact's energy)."]}, "run_times": ["r²SCAN relaxation in VASP (192 atoms): 1,976 s on 32 vCPUs (AMD EPYC).", "single points of a free atom or molecule in VASP, in several spin states (r²SCAN) (1 atoms): 32 s on 16 vCPUs (AMD EPYC).", "a leg of a r²SCAN trajectory in VASP, 2 runs (193 atoms): 5,375 to 7,345 s each on 32 vCPUs (Intel Xeon).", "single points in VASP (r²SCAN, r²SCAN+rVV10, PBEsol, RPBE), 2 runs (192 to 193 atoms): 537 to 692 s each on 32 vCPUs (AMD EPYC).", "single points of a free atom or molecule in VASP, in several spin states (r²SCAN, r²SCAN+rVV10, PBEsol, RPBE) (1 atoms): 54 s on 16 vCPUs (AMD EPYC).", "r²SCAN single point in VASP, with Bader's charges by critic2 (192 atoms): 339 s on 32 vCPUs (AMD EPYC)."]}